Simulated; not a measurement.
{"property": "local vibrational modes of a defect", "host": "monoclinic HfO₂", "formula": "HfO2", "defect": "Ti on a site of Hf paired with an interstitial O", "symbol": "Ti_Hf–O_i", "charge": "+1", "space_group_of_the_host": "P2_1/c", "series": ["Local modes of an interstitial O paired with another defect, in monoclinic HfO₂", "Local modes of Ti_Hf–O_i in monoclinic HfO₂, by charge", "Local modes of Ti_Hf–O_i(+1) across hosts"], "method": "Every value is calculated by DFT, and not measured, in the plane-wave PAW program VASP 6.6.1, and is in the meta-GGA r²SCAN unless it's under another method's name. The cell has 96 sites, on the lattice of r²SCAN in our DFT code, with one mean-value k-point, a cutoff of 500 eV and the PAW files Hf_sv_GW, O_GW_new and Ti_sv_GW. Its charge has a uniform background, and its forces no correction for that. Each run began with a rough one in PBEsol, from neutral atoms, whose mismatch in charge can set off a BRMIX warning there. The form and spin that it starts from were the lowest at this charge in HSE06, in a search of many sites, shapes and spins in our DFT code, on an earlier build, in which this charge is stable for some Fermi levels. That leaves out states whose carrier spreads into the host's bands. Such a search misses a lower form in about 4% of cases. r²SCAN relaxed that start, and moved the light atom (O#1) by ±0.02 Å along three axes. The other force constants began as the perfect supercell's in r²SCAN, with guessed springs for new bonds. Those that a local mode needs were then calculated, by further moves along it, until at least 95% of it lay along calculated moves. That analysis is by our own code. To compare methods, the screened hybrid HSE06 and the GGAs PBEsol and RPBE were each set to relax the defect in that cell, and to move it there along the highest of those modes, up to three (only the highest of a degenerate set), allowing for a small change in their shape. All keep that one lattice. Each method's own would change its values. There is no dispersion term, spin–orbit coupling, temperature or zero-point expansion of the lattice.", "lab_check": "For modes of heavier atoms, r²SCAN passed a check against 45 measured lines in semiconductors, with none in an oxide. It found no mode for one. Its harmonic values of the rest were 2.0% off on average and 9% at worst, and its changes between defects in one host were 8% off, with the right sign in 269 of the 270 that were over 3%. HSE06 was about 2% off, and PBEsol and RPBE 3 to 4% too low. Over both H and heavier atoms, 45 isotope shifts were 4.6% off. Most of the measured lines were read in abstracts, reviews and tables, and no mode in a gap of the host's bands was among them.", "known_error": "In 95 defects in oxides, nitrides and other crystals with wide gaps, a cell of about twice this size changed local modes by 0.5% on average and 2.6% at most, but for one that relaxed otherwise. A 2×2×2 k-mesh changed those of about 120 defects by 0.2% on average and 3% at most. Harder PAW files at 950 eV changed 115 defects' modes by 0.5% on average and 7% at most. Moving every atom changed three defects' by at most 0.2%. A mode near a band's edge can count as local in one cell and not in another, and one can be missed if it's weakly localised, above all in a gap, or if it lies mostly on a displaced neighbour. Under 1,000 cm⁻¹ HSE06's values, which come from its forces, are now and then rough. ", "definitions": "A local mode here lies outside the perfect crystal's phonon bands (over 1% above their top, or in a gap and 2.5% clear of them), and has at least 30% of its kinetic energy on the light atoms and their neighbours. The defect's other atoms may have modes of their own, which are given apart, and only where they were calculated and lie over 2% above the bands. The point group is that of the atoms within about 3 Å of the defect, to 0.05 Å. Modes that it makes degenerate are given as one, at their mean, since the cell's shape and its k-points can split them, and can lower the point group too. Wavenumbers are harmonic unless they're called anharmonic, and are for each element's commonest isotope. Whether a mode shows in infrared absorption or Raman scattering isn't calculated. A light atom's force constants and own wavenumbers are with every other atom held, along its three principal axes, and aren't lines of a spectrum. Its quartiles are those of the wavenumbers among which its kinetic energy along that axis is shared once all atoms move. Inside the host's bands these are rough, since they rest mostly on the perfect crystal's force constants, and are no sharp lines. A small v is a vacancy.", "structure_in_r²SCAN": {"shape": "One O lies between the sites, with 1 O at 1.39 Å and 3 Hf at 2.16 to 2.74 Å. One Ti lies on a 7-fold site of Hf, with 7 O at 1.88 to 2.26 Å. Those two atoms are 2.98 Å apart.", "point_group": "C1", "atoms_Å": {"O#1": "0.000 0.000 0.000", "O#2": "-0.240 -1.266 0.517", "Hf#3": "-1.715 0.376 1.252", "Hf#4": "1.695 0.652 -1.836", "Hf#5": "-1.190 -1.971 -1.494", "Ti#6": "1.448 -2.481 0.778", "O#7": "-0.009 1.535 1.615"}, "largest_force_left_eV/Å": 0.003}, "electrons_in_r²SCAN": {"net_spin_μB": 1, "moments_in_the_atoms'_spheres_μB": {"O#1": 0.46, "O#2": 0.15, "O#7": 0.19}, "least_gap_within_one_spin_at_the_k_point_eV": 1.34, "energies_of_other_net_spins_above_it_unrelaxed_eV": {"3 μB": 3.62}}, "top_of_the_host's_phonon_bands_in_r²SCAN": "820 cm⁻¹, from the force constants of a perfect cell of 144 sites. Those lack the long-range field of the longest longitudinal optical waves, which may lie higher, or in a gap. Without that field a gap among the optical bands can also close, and a mode in it then isn't listed.", "local_modes": [{"r²SCAN_wavenumber_cm⁻¹": 957, "degeneracy": 1, "lies": "17% above the host's phonon bands", "motion": "It mainly stretches O#2–O#1.", "shares_of_its_kinetic_energy": {"O#2": 0.52, "O#1": 0.46}, "moves_for_a_longest_of_1": {"O#1": "0.17 0.85 -0.36", "O#2": "-0.02 -0.93 0.36"}, "changes_of_bonds_with_those_moves": {"O#1–O#2": 1.92, "O#1–Hf#3": 0.21, "O#1–Hf#4": -0.58, "O#1–Hf#5": 0.5}, "isotopes_in_r²SCAN": [{"change": "¹⁸O in place of ¹⁶O at O#1", "wavenumber_cm⁻¹": 933, "shift_cm⁻¹": -24.4}, {"change": "¹⁸O in place of ¹⁶O at O#2", "wavenumber_cm⁻¹": 929, "shift_cm⁻¹": -27.9}], "by_method_cm⁻¹": {"r²SCAN": 957, "HSE06": 1100, "PBEsol": 952, "RPBE": 912}, "methods'_range_as_%_of_their_mean": 19.2}], "light_atoms_in_r²SCAN": [{"atom": "O#1", "neighbours_Å": {"O#2": 1.389, "Hf#3": 2.157, "Hf#4": 2.583, "Hf#5": 2.745}, "principal_axes": [{"axis": "0.21 0.90 -0.38", "force_constant_eV/Å²": 26.9, "own_wavenumber_cm⁻¹": 676, "quartiles_cm⁻¹": [190, 440, 960]}, {"axis": "0.81 -0.38 -0.45", "force_constant_eV/Å²": 15.2, "own_wavenumber_cm⁻¹": 508, "quartiles_cm⁻¹": [460, 530, 560]}, {"axis": "0.55 0.21 0.81", "force_constant_eV/Å²": 5.17, "own_wavenumber_cm⁻¹": 296, "quartiles_cm⁻¹": [170, 230, 370]}]}], "bonds_by_method_Å": {"O#1–O#2": {"r²SCAN": 1.389, "HSE06": 1.341, "PBEsol": 1.389, "RPBE": 1.41}}, "host_crystal": {"primitive_cell_Å": ["5.1136 0.0000 -0.0068", "0.0000 5.1816 0.0000", "-0.8647 0.0000 5.2237"], "supercell_matrices": {"96 sites": [[0, 0, -2], [2, 0, 1], [-1, -2, 0]]}}, "run_times": ["r²SCAN relaxation, force constants and local modes, in VASP, in the small cell (97 atoms): 3,234 s on 32 vCPUs (Intel Xeon).", "HSE06 relaxation and displacements, in VASP, in the small cell (97 atoms): 10,214 s on 32 vCPUs (AMD EPYC).", "PBEsol relaxation and displacements, in VASP, in the small cell (97 atoms): 977 s on 32 vCPUs (AMD EPYC).", "RPBE relaxation and displacements, in VASP, in the small cell (97 atoms): 1,212 s on 32 vCPUs (AMD EPYC).", "r²SCAN single point at another spin, in VASP, in the small cell (97 atoms): 264 s on 32 vCPUs (Intel Xeon)."]}